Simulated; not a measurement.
{"property": "ideal shear strength", "host": "BAs", "host_structure": "zinc-blende", "load": "shear on (1 1 1) along [1 1 -2]", "hydrostatic_pressure_GPa": 8, "series": ["The ideal strength of zinc-blende BAs in shear on (1 1 1) along [1 1 -2], by pressure"], "definition": "The crystal's (1 1 1) planes, whose normal is z, are sheared evenly towards [1 1 -2], which is x, with its atoms and the other five stresses relaxed. The pressure, which is negative in tension, is applied first and kept. Strains are from that state, and stresses are beyond it. The ideal strength is the first peak of the true stress against the engineering strain, along a path that keeps the cell's periodicity and the symmetry that the load leaves. It is an upper bound for a crystal with no defects, and real ones usually fail far below it.", "method": "r²SCAN, PBEsol and RPBE each relaxed the crystal and followed its own path, in VASP 6.6.1 (a patched build), in a cell of 2 atoms with 10,648 k-points and Gaussian smearing of 0.1 eV. All values are from plane waves to 600 eV and the PAW datasets B_GW and As_d. Stresses were corrected for the basis's Pulay stress. An optimiser of ours relaxed whatever the load's symmetry leaves free, until what was left should change the stress by about 1% or 0.02 GPa, though a point, even the peak, can be some 6% high where the crystal is about to give way. The highest point was then nudged, within that symmetry, and relaxed again more tightly. A fall of under 2% or 0.03 GPa isn't counted as a peak. The peak is the highest calculated point, so its strain can be off by half a step, and its stress can be about 2% low. HSE06 is a single point at r²SCAN's peak, on 216 k-points. Its stress is the slope of its energy along that path, with r²SCAN's change to the finer mesh added, so it only estimates its own peak. The runs had no spin, and at the highest stress a start from parallel moments found no lower state. r²SCAN's path was tested near its highest stress, and further back if it was unstable there. The test took the phonons by finite displacements (Phonopy), at the 16 wavevectors of a supercell of 32 atoms with 108 k-points, and long waves in every direction from the elastic constants under that stress. It misses instabilities at other wavevectors, and any that has healed by that strain. Wavevectors are in the conventional cell's reciprocal vectors. Gaps are those on the k-mesh. There is no spin–orbit coupling, zero-point motion or temperature.", "known_errors": "Values of this sort haven't been checked against measurements. In a sample of cases, a finer k-mesh with less smearing moved most peaks by under 1%, but several metals' by up to 7%. Where a curve pauses, the mesh can also decide whether that pause counts as the first peak, and so change the value severalfold. Single points in a second code, our DFT code, on the same structures gave most peak stresses within 2%, and all over 1 GPa within 6%. Where PBEsol's peak was estimated in the same way as HSE06's, as a test, it missed that functional's own by 1% at the median, but by over 10% in a few cases.", "doubts": ["Some of these results are doubtful; see the notes after them."], "peak_stress_GPa": {"r2SCAN": 21.8, "PBEsol": 18.6, "RPBE": 18.5, "HSE06": 24.2}, "agreement": "The methods span 5.7 GPa, or 27% of their mean size.", "strain_at_the_peak_percent": {"r2SCAN": 49.0, "PBEsol": 45.5, "RPBE": 42.0}, "how_the_path_ends": {"r2SCAN, PBEsol and RPBE": "The stress passes through a smooth peak."}, "earlier_instability": "In r²SCAN no tested phonon or long wave is clearly unstable at a strain of 35.0%, where the stress is 96% of its highest.", "unstrained_crystal": {"space_group": "F-43m (216)", "conventional_cell_to_which_the_indices_refer": {"r2SCAN": {"a_ang": 4.704}, "PBEsol": {"a_ang": 4.686}, "RPBE": {"a_ang": 4.748}}, "structure_r2SCAN": {"cell_ang": [[-0.96, 1.663, 2.716], [-0.96, -1.663, 2.716], [1.921, 0.0, 2.716]], "atoms_ang": ["B 0.000 0.000 0.000", "As 0.000 0.000 2.037"]}}, "path_r2SCAN": {"columns": ["strain_percent", "stress_GPa", "enthalpy_meV_per_atom", "volume_change_percent", "strain_along_z_percent", "the_B–As_bond_that_stretches_most_ang", "gap_eV"], "rows": ["0.0 | 0.0 | 0.0 | 0.0 | 0.0 | 2.037 | 1.31", "1.4 | 1.8 | 1.0 | 0.0 | 0.0 | 2.041 | 1.12", "3.5 | 4.37 | 6.3 | 0.0 | 0.0 | 2.047 | 0.84", "7.0 | 8.3 | 24.5 | 0.0 | 0.1 | 2.057 | 0.35", "10.5 | 11.7 | 53.4 | 0.0 | 0.3 | 2.067 | 0.0", "14.0 | 14.3 | 91.2 | -0.1 | 0.5 | 2.076 | 0.0", "17.5 | 16.2 | 135.6 | -0.2 | 0.6 | 2.083 | 0.0", "21.0 | 17.8 | 185.3 | -0.4 | 0.7 | 2.091 | 0.0", "24.5 | 18.9 | 238.8 | -0.7 | 0.8 | 2.099 | 0.0", "28.0 | 19.8 | 295.5 | -1.1 | 0.8 | 2.107 | 0.0", "31.5 | 20.3 | 354.0 | -1.4 | 0.8 | 2.117 | 0.0", "35.0 | 21.0 | 414.4 | -1.9 | 0.7 | 2.128 | 0.0", "38.5 | 21.4 | 475.3 | -2.2 | 0.6 | 2.142 | 0.0", "42.0 | 21.7 | 537.0 | -2.6 | 0.6 | 2.156 | 0.0", "45.5 | 21.8 | 598.9 | -3.0 | 0.5 | 2.174 | 0.0", "49.0 | 21.8 | 660.4 | -3.3 | 0.4 | 2.195 | 0.0", "52.5 | 21.7 | 721.3 | -3.6 | 0.3 | 2.218 | 0.0", "56.0 | 21.3 | 781.0 | -4.1 | 0.1 | 2.239 | 0.0"]}, "tests_of_stability_r2SCAN": {"columns": ["strain_percent", "lowest_phonon", "stiffness_of_the_softest_long_wave_GPa"], "rows": ["35.0 | 3.96 THz at q = (0, 0.5, -0.5) | 8.0"]}, "path_PBEsol_strain_percent_and_stress_GPa": "0.0 0.0; 1.4 1.68; 3.5 4.07; 7.0 7.7; 10.5 10.7; 14.0 12.8; 17.5 14.5; 21.0 15.6; 24.5 16.5; 28.0 17.0; 31.5 17.5; 33.2 17.7; 34.1 17.7; 35.0 17.8; 38.5 18.2; 42.0 18.4; 45.5 18.6; 49.0 18.4; 52.5 18.3", "path_RPBE_strain_percent_and_stress_GPa": "0.0 0.0; 1.4 1.63; 3.5 3.97; 7.0 7.54; 10.5 10.6; 14.0 13.0; 17.5 14.7; 21.0 15.9; 24.5 16.9; 28.0 17.5; 31.5 17.9; 35.0 18.3; 38.5 18.5; 42.0 18.5; 45.5 18.5; 49.0 18.5; 52.5 18.3; 56.0 17.9", "at_the_highest_stress_r2SCAN": {"space_group": "Cm (8)", "stresses_xx_yy_zz_yz_xz_xy_GPa_tension_positive": [-0.01, 0.0, -0.04, 0.0, 21.8, 0.0], "bonds_in_the_cell_with_their_lengths_unstrained_and_here_ang": ["1 B–As: 2.04 to 2.20", "1 B–As: 2.04 to 2.19", "2 B–As: 2.04 to 2.01"], "structure": {"cell_ang": [[0.432, 1.712, 2.727], [0.432, -1.712, 2.727], [3.128, 0.0, 2.727]], "atoms_ang": ["B -0.048 0.000 0.072", "As 1.046 0.000 1.973"]}}, "gaps_there_on_HSE06's_mesh_eV": {"HSE06": 0.0, "r2SCAN": 0.0}, "notes_on_the_results": {"doubts": ["The peak is far out, so a distortion that the path forbids may well set in much earlier."]}, "run_times": ["r²SCAN relaxation of the crystal, in VASP, 2 runs (2 atoms): 56 to 215 s each on 16 vCPUs (AMD EPYC, Intel Xeon).", "r²SCAN relaxations along the path, in VASP, 4 runs (2 atoms): 935 to 1,377 s each on 16 vCPUs (AMD EPYC, Intel Xeon).", "r²SCAN single point at the peak, and a trial of moments, in VASP (2 atoms): 860 s on 16 vCPUs (AMD EPYC).", "HSE06 single point at the peak, in VASP (2 atoms): 292 s on 32 vCPUs (AMD EPYC).", "r²SCAN single point at the peak, in VASP (2 atoms): 16 s on 16 vCPUs (AMD EPYC).", "r²SCAN phonons and stiffness of the unstrained crystal, in VASP (32 atoms): 1,911 s on 32 vCPUs (AMD EPYC).", "r²SCAN phonons and stiffness of the strained crystal, in VASP (32 atoms): 3,550 s on 32 vCPUs (Intel Xeon).", "PBEsol relaxation of the crystal, in VASP (2 atoms): 26 s on 16 vCPUs (AMD EPYC).", "PBEsol relaxations along the path, in VASP, 2 runs (2 atoms): 1,209 to 1,214 s each on 16 vCPUs (AMD EPYC).", "RPBE relaxation of the crystal, in VASP (2 atoms): 25 s on 16 vCPUs (Intel Xeon).", "RPBE relaxations along the path, in VASP, 2 runs (2 atoms): 861 to 1,209 s each on 16 vCPUs (AMD EPYC)."]}